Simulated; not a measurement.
{"series": "Competing phases: perovskite CaTiO₃ with 1 Sr for Ca in 8 formula units, made neutral, with its cations in a quasi-random order, stress-free", "what_changes": "what makes it neutral", "about": "These values are gathered from the members' own records, and the series may have further members that aren't given here. A pair of members is compared in the methods that have both. The methods disagree on it if two put it in opposite orders, each by more than any stated margin, and it's otherwise too close to tell if one is within that margin. Signs are counted likewise. A percentage is null where the mean size is within the margin. Agreement between methods doesn't show that they're right.", "quantities": [{"quantity": "its energy over the compounds into which it could split, in meV per formula unit", "methods_and_checks": ["DFT in VASP at 0 K, in small ordered cells, from structures that the learned potential PET-MAD proposed. Each functional has its own relaxations, but for HSE06, which is on the r²SCAN+rVV10 structures. For such cells it has no check against measurements. A doped cell is one arrangement in one shape of cell, either of which can decide the sign of a change."], "members": [{"member": "1 Hf for Ti", "r²SCAN+rVV10": 58.6, "PBEsol": 55.2, "LDA": 60.5, "HSE06": 54.3}, {"member": "1 Zr for Ti", "r²SCAN+rVV10": 64.7, "PBEsol": 58.4, "LDA": 65.0, "HSE06": 59.0}], "agreement": {"margin": 1.5, "all methods": {"on_each_member's_sign": {"agree": 2, "disagree": 0}, "on_each_pair's_order": {"agree": 1, "disagree": 0}}, "PBEsol against r²SCAN+rVV10": {"on_each_member's_sign": {"agree": 2, "disagree": 0}, "on_each_pair's_order": {"agree": 1, "disagree": 0}, "mean_difference": -4.85, "mean_absolute_difference_as_percent_of_the_mean_size": 7.9, "mean_absolute_difference_in_changes_between_members_as_percent_of_their_mean_size": 47.5}, "LDA against r²SCAN+rVV10": {"on_each_member's_sign": {"agree": 2, "disagree": 0}, "on_each_pair's_order": {"agree": 1, "disagree": 0}, "mean_difference": 1.1, "mean_absolute_difference_as_percent_of_the_mean_size": 1.8, "mean_absolute_difference_in_changes_between_members_as_percent_of_their_mean_size": 26.2}, "HSE06 against r²SCAN+rVV10": {"on_each_member's_sign": {"agree": 2, "disagree": 0}, "on_each_pair's_order": {"agree": 1, "disagree": 0}, "mean_difference": -5.0, "mean_absolute_difference_as_percent_of_the_mean_size": 8.1, "mean_absolute_difference_in_changes_between_members_as_percent_of_their_mean_size": 23.0}}}]}